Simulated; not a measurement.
{"reaction": "Rh(CH2CHCH2)(CO) + CH3OH → RhH(CH2CHCH2)(CH3O)(CO)", "what": "Oxidative addition in the gas: the metal inserts into the O–H bond of CH3OH.", "abbreviations": {"CH2CHCH2": "allyl"}, "about": "One reaction of two uncharged molecules in the gas. The first is a precursor for atomic layer or chemical vapour deposition, a fragment of one or the product of its earlier exchanges, and the other a co-reactant, etchant, by-product or radical that it may meet. Such reactions run where doses overlap, and are only analogues of those on a surface. The reaction was listed by rule, so the same pair may react faster in another way, and its molecules may never have been made. Each is taken as a monomer, though some, such as BH3 and many of Al's, dimerise. Formulas show which atoms are joined, and no multiple bonds.", "method": {"program": "PySCF 2.15.1, in Gaussian basis sets with density fitting. Elements beyond Kr have scalar-relativistic core potentials, and lighter ones no relativity.", "search": "The learned potential OrbMol-v2 searched each molecule's shapes, conformers and spins. It sought the path from random guesses with the bonds half made, and by drawing the free molecules together, and followed each saddle down on both sides. Isomers of one complex are taken to interconvert freely.", "structures": "The lowest few forms of each molecule and the lowest path's saddles were relaxed in ωB97X-D3(BJ), in def2-TZVP with def2-SVP on C and H. So were that path's intermediates, and the reactants' complex and the deepest one where the potential binds them by over 34 kJ/mol, in one whole spin. That functional also gave the harmonic vibrations (by finite differences), the dipoles, the Mayer bond orders and the Hirshfeld charges, whose free atoms are spherical, spin-restricted Hartree–Fock ones.", "energies": "Single points on those structures in def2-TZVPD, with no counterpoise correction. ωB97M-V is the main method, and each molecule has the spin that is lowest in it. Open shells are unrestricted, and so is a singlet saddle, pair's complex or molecule with a partly filled d shell, where ωB97X-D3(BJ) finds that lower. Those states were tested for stability only in that functional, from which the others start. The d⁰ molecules of Cr, Ru and Os were tested too, unless a doubt says otherwise, but are taken as open shells only where all four functionals prefer that by 8 kJ/mol or more, since exact exchange favours it. Other singlet molecules are restricted and untested. r²SCAN has no exact exchange, and usually puts barriers too low. Spin–orbit coupling is left out, but for the levels of free O, OH and halogen atoms, which are from separate first-order PBE0 runs in our DFT code.", "CCSD(T)": "On restricted Hartree–Fock orbitals with a frozen core, in def2-TZVPP, plus MP2's change on going to def2-QZVPP. It isn't extrapolated to a complete basis. Transition metals' outer s and p shells, and the d shells of Ga to Br and In to I, are correlated in these valence bases with no counterpoise correction, which overbinds their saddles and complexes (by up to 26 kJ/mol, or 39%, in a few tests in MP2).", "thermal_terms": "Ideal gases at 1 bar, of rigid rotors with unscaled harmonic vibrations, each in one conformer. The entropy of modes under about 100 cm⁻¹ is damped by Grimme's formula. All the methods share these terms.", "rates": "Transition-state theory from the free reactants over each saddle, with Eckart's tunnelling. That is in series with their meeting, as hard spheres 5 Å across, and with the products' parting, by detailed balance with such a meeting (or for a single product, with its falling apart at kT/h). They're forward rates, in the limit of high pressure, with any complex in a steady state. An error of 10 kJ/mol changes one eightfold at 300 °C. The shared entropies' error can be tenfold too, and isn't in the spread."}, "known_errors": ["Against measurements on small molecules, ωB97M-V missed three of our five marks. Its reaction enthalpies are off by 7 kJ/mol on average (8%) in 27 cases with no transition metal, which passed, and by 20 (24%) in 14 with one, which missed. Its 16 rates of abstraction are off threefold on average, which passed. Its 12 other rates are off twentyfold, and their changes between like cases by 106%, which missed. The worst are its only two of transition metals: Ti(NMe2)4 with NH3 is ten million times too slow, for no known reason, and Fe(CO)4 with H2, which changes spin, 20,000 times too fast. Its 20 activation energies are off by 7 kJ/mol (42%), which missed. In that order CCSD(T), which lacks that Ti case, is off by 6%, 16%, elevenfold, eightfold and 21%. Four more cases have no calculated rate. Nearly all the rates are of silanes and germanes, and none is of Mo, W, Ru, Rh or Ir, nor of an exchange between centres, a silylation, an addition to an oxo or a transfer of O.", "In 47 random cases with a rate, most of them small, a separate search from other random starts gave one over ten times higher in 1 (2%), by 300,000 times, and over ten times lower in 2.", "DFT refines only the potential's lowest saddle for a stage, unless that fails. "], "molecules": {"Rh(CH2CHCH2)(CO)": {"spin": "singlet", "charges_e": ["Rh +0.19"], "dipole_D": 1.87, "symmetry_number": 1}, "CH3OH": {"spin": "singlet", "reacting_bonds": ["O–H 0.96 Å, order 0.98"], "charges_e": ["O -0.26"], "dipole_D": 1.78, "symmetry_number": 1}, "RhH(CH2CHCH2)(CH3O)(CO)": {"spin": "singlet", "reacting_bonds": ["Rh–O 1.98 Å, order 0.70", "Rh–H 1.50 Å, order 0.94"], "charges_e": ["Rh +0.40"], "dipole_D": 3.61, "symmetry_number": 1}}, "the_parted_bond_in_the_product": "O–H 2.65 Å, order 0.04", "reaction_enthalpy_at_298_K_kJ_mol": {"ωB97M-V": 8.1, "PW6B95-D3(BJ)": 19.3, "PBE0-D3(BJ)": 11.8, "r²SCAN-D4": -21.5, "CCSD(T)": 3.6, "range": "40.8 kJ/mol, 317% of their mean size", "signs": "differ"}, "of_which_zero_point_kJ_mol": -2.4, "reaction_entropy_at_298_K_J_mol_K": -167.3, "ωB97M-V_reaction_free_energy_at_1_bar_kJ_mol": {"100 °C": 70.8, "200 °C": 87.8, "300 °C": 104.5, "400 °C": 121.1}, "paths": [{"whole_spin": "singlet", "tries": 240, "path": "The lowest found. A lower one may exist.", "stages": [{"saddle_between": "the reactants' complex and the product, by descents on the potential, whose saddle is like this one", "imaginary_mode_cm-1": "961i", "enthalpy_over_the_free_reactants_at_298_K_kJ_mol": {"ωB97M-V": 45.2, "PW6B95-D3(BJ)": 50.2, "PBE0-D3(BJ)": 40.6, "r²SCAN-D4": 5.6, "CCSD(T)": 33.1, "range": "44.6 kJ/mol, 128% of their mean size", "signs": "agree"}, "of_which_zero_point_kJ_mol": -6.4, "entropy_at_298_K_J_mol_K": -171.6, "parting": ["O–H 1.58 Å, order 0.27"], "forming": ["Rh–O 2.04 Å, order 0.50", "Rh–H 1.53 Å, order 0.73"], "charge_on_the_first_reactants_atoms_e": 0.23, "structure_Å": "Rh 0.00 0.00 0.00; C 0.25 -2.01 0.65; H 1.34 -2.13 0.60; H -0.21 -2.40 1.57; C -0.49 -2.02 -0.56; H -1.56 -2.27 -0.54; C 0.05 -1.36 -1.68; H 1.13 -1.38 -1.86; H -0.57 -1.18 -2.56; C -0.10 0.80 1.72; O -0.22 1.21 2.78; C -0.13 2.92 -0.59; H -0.23 3.69 -1.37; H -0.95 3.09 0.14; H 0.82 3.09 -0.06; O -0.19 1.65 -1.19; H -1.26 0.73 -0.48"}], "lowest_complexes_found": [{"what": "the reactants' complex", "enthalpy_over_the_free_reactants_at_298_K_kJ_mol": {"ωB97M-V": -76.0, "PW6B95-D3(BJ)": -68.3, "PBE0-D3(BJ)": -72.6, "r²SCAN-D4": -83.4, "range": "15.1 kJ/mol, 20% of their mean size", "signs": "agree"}, "entropy_at_298_K_J_mol_K": -157.0, "parting": ["O–H 0.96 Å, order 0.95"], "forming": ["Rh–O 2.21 Å, order 0.20", "Rh–H 2.66 Å, order 0.00"], "charge_on_the_first_reactants_atoms_e": -0.17}]}], "rates": {"°C": [100, 200, 300, 400], "log10_rate_constant_cm3_per_molecule_and_s": {"ωB97M-V": [-21.5, -20.0, -19.1, -18.4], "PW6B95-D3(BJ)": [-22.2, -20.6, -19.5, -18.8], "PBE0-D3(BJ)": [-20.8, -19.5, -18.7, -18.0], "r²SCAN-D4": [-16.0, -15.7, -15.5, -15.3], "CCSD(T)": [-19.8, -18.7, -18.0, -17.4], "range": [6.2, 4.9, 4.0, 3.5]}, "ωB97M-V_log10_chance_per_collision": [-12.1, -10.7, -9.8, -9.1], "ωB97M-V_limited_at_300_°C_by": "a saddle", "ωB97M-V_tunnelling_factor_at_the_highest_saddle": [1.9, 1.5, 1.3, 1.2]}, "doubts": ["A single product has to lose its energy in collisions, so at a reactor's low pressure the rate can be far lower, or the product may fall apart in another way."], "run_times": ["search over shapes, conformers and spins, with the learned potential OrbMol-v2, 3 runs (6 to 17 atoms): 12 to 152 s each on 4 vCPUs (AMD EPYC, Intel Xeon).", "ωB97X-D3(BJ) relaxations and vibrations, and single points in four functionals, in PySCF, 2 runs (11 to 17 atoms): 436 to 1,724 s each on 8 vCPUs (AMD EPYC).", "ωB97X-D3(BJ) relaxations and vibrations, and single points in four functionals, in PySCF (6 atoms): 31 s on 4 vCPUs (AMD EPYC).", "search for a reaction's path, with the learned potential OrbMol-v2, 3 runs (17 atoms): 404 to 525 s each on 16 vCPUs (AMD EPYC).", "ωB97X-D3(BJ) saddle search and vibrations, and single points in four functionals, in PySCF (17 atoms): 1,004 s on 8 vCPUs (AMD EPYC).", "ωB97X-D3(BJ) relaxation of a complex, its vibrations, and single points in four functionals, in PySCF (17 atoms): 1,004 s on 8 vCPUs (AMD EPYC).", "CCSD(T) in a triple-zeta basis, and MP2 in that and a quadruple-zeta one, in PySCF, 2 runs (17 atoms): 3,327 to 3,976 s each on 32 vCPUs (AMD EPYC, Intel Xeon).", "CCSD(T) in a triple-zeta basis, and MP2 in that and a quadruple-zeta one, in PySCF (11 atoms): 1,303 s on 16 vCPUs (AMD EPYC).", "CCSD(T) in a triple-zeta basis, and MP2 in that and a quadruple-zeta one, in PySCF (6 atoms): 21 s on 4 vCPUs (AMD EPYC)."]}